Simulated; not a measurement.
{"material": "P6₃mc InN(0001)A on R-3m RbHoS₂(0001)", "family": "junctions of semiconductors and insulators", "design": {"substrate": "RbHoS2", "film": "InN", "fit": 1}, "method": "One abrupt interface between two stoichiometric slabs in vacuum, at 0 K, with the film strained to the substrate. Indices are on the axes of each space group's standard setting. Each crystal was relaxed beforehand in r²SCAN+rVV10 in VASP. The learned potential PET-MAD ranked its faces and endings, and with D3 chose the arrangement, and but for magnetic metals and some other magnets set the film's thinning and inner displacements and each slab's far face, which DFT holds as they are. r²SCAN+rVV10 in our DFT code (PAW, 480 eV, dipole correction) relaxed up to 6 Å on each side of the interface, and the same atoms of each slab alone, for up to three pairs of endings. The values are those of the pair whose joined cell has the lowest energy in that DFT, once their unlike far faces are allowed for. The joined cells have the same atoms, and what one far face costs more than another is taken from single points of the same method, on slabs as wide as one repeat of the ending, which have those far faces, as the potential relaxed them, under the same top. Band edges are those of the unstrained bulk crystals in HSE06, plus any spin–orbit shift, lined up by the atoms' potentials in each slab's middle, and followed to the interface along any field there. The spin–orbit shifts of InN are HSE06's own, on that build. They're how far the whole zone's edges move, against the mean potential, when the coupling is turned on. The spin–orbit shifts of RbHoS₂ are from r²SCAN in VASP.", "check_against_measurements": {"summary": "The valence offsets were compared with published measurements on 103 pairs, whatever face was measured, and the conduction offsets on 40, many of them derived from measured gaps. They were 0.91 and 0.93 eV off (root mean square). Half of the valence offsets were within 0.38 eV, but 19 missed by over 1 eV, and the worst by 3.9 eV. Sorted afterwards, those with a face that is said to be made neutral by a partly filled plane, or with a warning of a field, did no better than predicting no change, and those with a gap of over 6 eV were about 1.2 eV off. The work and the dipole are unchecked. About a fifth of the library was added after this comparison: most of its magnets, ordered alloys and semimetals, every crystal of over 24 atoms, and those with Pr, Nd or a noble gas.", "properties": {"valence offset": {"bar": "missed, with a mean error in a change of 0.92 eV, against a bar of 0.35 and 1.76 for predicting no change", "least_change_taken_as_resolved": "0.95 eV"}, "conduction offset": {"bar": "missed, with a mean error in a change of 0.70 eV, against a bar of 0.35 and 1.42 for predicting no change", "least_change_taken_as_resolved": "0.95 eV"}}}, "known_limit": "Where our DFT code holds a lanthanide's 4f shell in the core, it uses pslibrary's PAW files with an added f projector. That projector was set by agreement with VASP, so a repeat in VASP isn't wholly independent. Our DFT code often warns that a k-mesh, which is shifted off Γ, lacks the crystal's symmetry. For 107 bulk crystals with that warning, the HSE06 gaps were within 0.1 eV of VASP's. Its effect on the slabs is untested.", "warnings": ["The 4f electrons of Ho are held in the core, as for a trivalent atom, by pslibrary's PAW files with an added f projector that was set by agreement with VASP.", "Nothing tests how far the two crystals would react in time, or whether this interface could be grown. Other faces, endings or oxygen contents can give very different values."], "caution": "Some of these results are doubtful; see the notes after them.", "substrate": {"formula": "RbHoS2", "space_group": "R-3m", "lattice_lengths_A": [4.022, 4.022, 22.815], "face": "(0001)", "cells_in_the_ending": 2, "outer_planes_before_relaxing": "Rb, S₂ at 2.3 Å", "on_the_relaxed_bare_face": "each element's outermost atom lies at a depth of 0.0 Å for Rb, 2.0 Å for S and 3.5 Å for Ho", "hse06_gap_eV": 3.16, "r2scan_rvv10_gap_without_spin_orbit_coupling_eV": 2.62, "spin_orbit_coupling_included": true, "bare_ionisation_energy_eV": 2.1, "bare_electron_affinity_eV": -1.06}, "film": {"formula": "InN", "space_group": "P6_3mc", "lattice_lengths_A": [3.54, 3.54, 5.723], "face": "(0001)A", "cells_in_the_ending": 4, "outer_planes_before_relaxing": "N, In₄ at 2.2 Å, N₄ at 2.9 Å", "on_the_relaxed_bare_face": "each element's outermost atom lies at a depth of 0.0 Å for N and 1.2 Å for In", "note": "The lattice lengths are the unstrained crystal's, and the bare levels the strained film's.", "hse06_gap_eV": 0.68, "r2scan_rvv10_gap_without_spin_orbit_coupling_eV": 0.04, "spin_orbit_coupling_included": true, "bare_ionisation_energy_eV": null, "bare_electron_affinity_eV": null}, "fit": "8 cells of InN(0001)A on 6 of RbHoS₂(0001), with [11-20] along [1-100], in 84.1 Å² and 200 atoms; the film is strained by −1.6% and −1.6% in the plane and +1.3% along its normal", "values": {"valence_offset_eV": -1.23, "conduction_offset_eV": -3.7, "work_of_separation_J_per_m2": 0.42, "shortest_distance_across_A": 2.78, "interface_dipole_eV": null, "alignment": "a broken gap (type III), with the lower conduction edge in InN and the higher valence edge in RbHoS₂"}, "standard_errors": {"valence_offset_eV": 0.2, "conduction_offset_eV": 0.2, "interface_dipole_eV": null}, "definitions": {"valence_offset_eV": "The film's valence edge less the substrate's.", "conduction_offset_eV": "The film's conduction edge less the substrate's.", "work_of_separation_J_per_m2": "The energy to part the interface into two relaxed slabs, with the film still strained.", "shortest_distance_across_A": "The shortest distance between an atom of the substrate and one of the film.", "interface_dipole_eV": "How far joining raises the film's levels against the substrate's, from where a common vacuum level puts them.", "standard_errors": "Rough allowances for tied endings, a field in a slab, charge in r²SCAN's bands or a semimetal's gap on the k-mesh. They aren't statistical, and leave out the method's own error."}, "search": ["the learned potential PET-MAD, with D3's dispersion, relaxed 32 placings of 2 pairs of endings, and has a work of separation of 0.49 J/m² for this one", "RbHoS₂(0001) is made neutral by a partly filled outer plane, and ends, before relaxing and in 2 cells of its face, in Rb, S₂ at 2.3 Å", "InN(0001)A is made neutral by a partly filled outer plane, and ends, before relaxing and in 4 cells of its face, in N, In₄ at 2.2 Å, N₄ at 2.9 Å", "the potential has no spin, and was given Y in place of Ho"], "other_endings": null, "bonding": "shortest distance across 2.78 Å (N–Rb, the film's atom first); contacts within 1.17 times their covalent radii and 0.7 Å of both atoms' shortest: N–Rb 3.6 per nm² at 2.78–3.21 Å", "structure": {"cell_A": [[-6.034, -3.484, 0.0], [6.034, -10.451, 0.0], [0.0, 0.0, 60.48]], "symbols": "Rb S S Ho Ho S S Rb Rb S S Ho Ho S S Rb Rb S S Ho Ho S S Rb Rb S S Ho Ho S S Rb Rb S S Ho Ho S S Rb Rb S S Ho Ho S S Rb Rb S S Ho Ho S S Rb Rb S S Ho Ho S S Rb Rb S S Ho Ho S S Rb N N N In In In In N N N N In In In In N N N N In In In In N N N N In In In In N N N N In In In In N N N N In In In In N N N N In In In In N N N N In In In In N N N N In In In In N N N N In In In In N N N N In In In In N N N N In In In In N N N N In In In In N N N N In In In In N N N N In In In In N N N N In In In In N", "substrate_atoms": 72, "positions_from_the_learned_potential_A": [[-0.02, -6.98, 6.58], [-2.01, -8.13, 8.66], [-0.01, -4.65, 8.63], [2.02, -5.8, 10.1], [-2.03, -5.82, 10.14], [0.01, -6.96, 11.62], [2.0, -3.49, 11.62], [-0.0, -4.64, 13.93], [-2.01, -8.13, 13.93], [-2.01, -5.81, 16.27], [2.01, -5.81, 16.27], [2.01, -3.48, 17.73], [-0.0, -6.97, 17.73], [-0.0, -4.64, 19.2], [-2.01, -8.13, 19.2], [2.01, -5.81, 21.53], [-2.01, -5.81, 21.53], [-0.01, -6.97, 23.78], [-4.01, -6.96, 23.78], [-2.02, -8.14, 25.34], [0.01, -4.64, 25.3], [2.01, -5.8, 26.73], [-2.02, -5.78, 26.76], [0.02, -6.95, 28.88], [-2.04, -3.5, 6.58], [-4.02, -4.64, 8.66], [4.01, -11.61, 8.63], [0.01, -2.32, 10.1], [1.99, -12.78, 10.14], [-2.0, -3.47, 11.62], [6.02, -10.46, 11.62], [-2.01, -1.16, 13.93], [-4.02, -4.64, 13.93], [-4.02, -2.32, 16.27], [-0.0, -2.32, 16.27], [0.0, -0.0, 17.73], [-2.01, -3.48, 17.73], [-2.01, -1.16, 19.2], [-4.02, -4.64, 19.2], [-0.0, -2.32, 21.53], [-4.02, -2.32, 21.53], [-2.03, -3.49, 23.77], [0.01, -13.93, 23.78], [-4.04, -4.66, 25.34], [-2.0, -1.16, 25.3], [-0.02, -2.33, 26.76], [2.02, -12.77, 26.75], [-2.05, -3.4, 29.0], [1.99, -10.46, 6.58], [0.0, -11.61, 8.66], [2.0, -8.13, 8.63], [4.03, -9.28, 10.1], [-0.02, -9.3, 10.14], [2.02, -10.44, 11.62], [4.01, -6.97, 11.62], [2.01, -8.13, 13.93], [-0.0, -11.61, 13.93], [-0.0, -9.29, 16.27], [4.02, -9.29, 16.27], [4.02, -6.97, 17.73], [2.01, -10.45, 17.73], [2.01, -8.13, 19.2], [-0.0, -11.61, 19.2], [4.02, -9.29, 21.53], [-0.0, -9.29, 21.53], [2.0, -10.46, 23.77], [-2.0, -10.44, 23.78], [-0.02, -11.62, 25.34], [2.03, -8.13, 25.3], [4.01, -9.3, 26.75], [0.02, -9.3, 26.76], [2.06, -10.53, 28.97], [-0.97, -5.28, 53.9], [-0.97, -8.71, 53.9], [-3.93, -7.0, 53.9], [-1.76, -10.48, 53.23], [-1.96, -6.99, 53.26], [0.96, -8.91, 53.23], [0.96, -5.08, 53.23], [-1.97, -10.48, 51.07], [-1.95, -6.99, 51.04], [1.07, -8.72, 51.07], [1.07, -5.26, 51.07], [-0.96, -5.27, 50.35], [-0.96, -8.72, 50.35], [-3.95, -6.99, 50.35], [2.07, -6.99, 50.33], [-0.95, -5.25, 48.19], [-0.95, -8.73, 48.19], [-3.97, -6.99, 48.19], [2.07, -6.99, 48.19], [-1.96, -10.48, 47.45], [-1.96, -6.99, 47.45], [1.06, -8.73, 47.45], [1.06, -5.25, 47.45], [-1.96, -10.47, 45.29], [-1.96, -6.99, 45.29], [1.06, -8.73, 45.29], [1.06, -5.25, 45.29], [-0.95, -5.25, 44.55], [-0.95, -8.73, 44.55], [-3.97, -6.99, 44.55], [2.07, -6.99, 44.55], [-0.95, -5.25, 42.39], [-0.95, -8.73, 42.39], [-3.97, -6.99, 42.39], [2.07, -6.99, 42.39], [-1.96, -10.48, 41.65], [-1.96, -6.99, 41.65], [1.06, -8.73, 41.65], [1.06, -5.25, 41.65], [-1.96, -10.47, 39.49], [-1.96, -6.99, 39.49], [1.06, -8.73, 39.49], [1.06, -5.25, 39.49], [-0.95, -5.25, 38.76], [-0.95, -8.73, 38.76], [-3.97, -6.99, 38.76], [2.07, -6.99, 38.76], [-0.95, -5.26, 36.62], [-0.92, -8.75, 36.57], [-4.0, -6.93, 36.56], [2.06, -7.02, 36.57], [-2.0, -10.41, 35.81], [-1.95, -7.0, 35.96], [1.09, -8.79, 35.83], [1.06, -5.26, 35.96], [-2.03, -10.35, 33.43], [-2.0, -7.03, 33.82], [1.18, -8.94, 33.67], [1.12, -5.23, 33.82], [-0.84, -5.46, 32.95], [-0.83, -8.59, 32.88], [-4.01, -6.93, 33.37], [1.88, -7.03, 32.88], [0.06, -7.0, 31.67], [-0.97, -12.25, 53.9], [-0.97, -1.74, 53.9], [2.1, -10.48, 53.9], [-1.76, -3.51, 53.23], [4.08, -10.48, 53.26], [0.96, -1.95, 53.23], [0.96, -12.05, 53.23], [-1.97, -3.51, 51.07], [4.08, -10.48, 51.04], [-4.97, -5.24, 51.07], [1.07, -12.23, 51.07], [-0.96, -12.23, 50.35], [-0.96, -1.75, 50.35], [2.09, -10.48, 50.35], [-3.97, -3.51, 50.33], [-0.95, -12.22, 48.19], [-0.95, -1.77, 48.19], [2.07, -10.48, 48.19], [-3.97, -3.51, 48.19], [-1.96, -3.51, 47.45], [4.08, -10.48, 47.45], [-4.97, -5.25, 47.45], [1.06, -12.22, 47.45], [-1.96, -3.51, 45.29], [4.08, -10.47, 45.29], [-4.97, -5.25, 45.29], [1.06, -12.22, 45.29], [-0.95, -12.22, 44.55], [-0.95, -1.77, 44.55], [2.07, -10.47, 44.55], [-3.97, -3.51, 44.55], [-0.95, -12.22, 42.39], [-0.95, -1.77, 42.39], [2.07, -10.48, 42.39], [-3.97, -3.51, 42.39], [-1.96, -3.51, 41.65], [4.08, -10.48, 41.65], [-4.97, -5.25, 41.65], [1.06, -12.22, 41.65], [-1.96, -3.51, 39.49], [4.08, -10.47, 39.49], [-4.97, -5.25, 39.49], [1.06, -12.22, 39.49], [-0.95, -12.22, 38.76], [-0.95, -1.77, 38.76], [2.07, -10.47, 38.76], [-3.97, -3.51, 38.76], [-0.98, -12.17, 36.55], [-0.95, -1.8, 36.57], [2.07, -10.49, 36.62], [-3.94, -3.53, 36.57], [-1.93, -3.55, 35.81], [4.08, -10.49, 35.95], [-5.01, -5.18, 35.8], [1.07, -12.22, 35.95], [-1.85, -3.69, 33.64], [4.13, -10.47, 33.81], [-5.05, -5.12, 33.39], [1.03, -12.27, 33.81], [-0.99, -12.16, 33.37], [-1.14, -1.8, 32.83], [2.18, -10.69, 32.93], [-3.85, -3.36, 32.83], [-2.97, -1.76, 31.56]], "relaxed_positions_A": [[-0.02, -6.98, 6.58], [-2.01, -8.13, 8.66], [-0.01, -4.65, 8.63], [2.02, -5.8, 10.1], [-2.03, -5.82, 10.14], [0.01, -6.96, 11.62], [2.0, -3.49, 11.62], [0.0, -4.64, 13.93], [-2.01, -8.13, 13.93], [-2.01, -5.81, 16.27], [2.01, -5.81, 16.27], [2.01, -3.48, 17.73], [0.0, -6.97, 17.73], [0.0, -4.64, 19.2], [-2.01, -8.13, 19.2], [2.01, -5.81, 21.53], [-2.01, -5.81, 21.53], [-0.01, -6.97, 23.86], [-4.01, -6.96, 23.86], [-2.02, -8.13, 25.36], [0.01, -4.63, 25.33], [2.02, -5.8, 26.75], [-2.02, -5.78, 26.78], [0.01, -6.96, 28.87], [-2.04, -3.5, 6.58], [-4.02, -4.64, 8.66], [4.01, -11.61, 8.63], [0.01, -2.32, 10.1], [1.99, -12.78, 10.14], [-2.0, -3.47, 11.62], [6.02, -10.46, 11.62], [-2.01, -1.16, 13.93], [-4.02, -4.64, 13.93], [-4.02, -2.32, 16.27], [0.0, -2.32, 16.27], [0.0, 0.0, 17.73], [-2.01, -3.48, 17.73], [-2.01, -1.16, 19.2], [-4.02, -4.64, 19.2], [0.0, -2.32, 21.53], [-4.02, -2.32, 21.53], [-2.02, -3.49, 23.86], [0.0, -13.93, 23.86], [-4.04, -4.66, 25.36], [-2.0, -1.16, 25.33], [-0.01, -2.33, 26.79], [2.02, -12.77, 26.78], [-2.05, -3.41, 29.0], [1.99, -10.46, 6.58], [0.0, -11.61, 8.66], [2.0, -8.13, 8.63], [4.03, -9.28, 10.1], [-0.02, -9.3, 10.14], [2.02, -10.44, 11.62], [4.01, -6.97, 11.62], [2.01, -8.13, 13.93], [0.0, -11.61, 13.93], [0.0, -9.29, 16.27], [4.02, -9.29, 16.27], [4.02, -6.97, 17.73], [2.01, -10.45, 17.73], [2.01, -8.13, 19.2], [0.0, -11.61, 19.2], [4.02, -9.29, 21.53], [0.0, -9.29, 21.53], [2.0, -10.46, 23.86], [-2.0, -10.45, 23.86], [-0.02, -11.62, 25.36], [2.03, -8.13, 25.33], [4.01, -9.3, 26.78], [0.02, -9.31, 26.78], [2.07, -10.53, 28.98], [-0.97, -5.28, 53.9], [-0.97, -8.71, 53.9], [-3.93, -7.0, 53.9], [-1.76, -10.48, 53.23], [-1.96, -7.0, 53.26], [0.96, -8.92, 53.23], [0.96, -5.09, 53.23], [-1.97, -10.48, 51.07], [-1.96, -7.0, 51.05], [1.07, -8.73, 51.07], [1.07, -5.27, 51.07], [-0.96, -5.27, 50.35], [-0.96, -8.72, 50.35], [-3.95, -7.0, 50.35], [2.07, -7.0, 50.33], [-0.95, -5.25, 48.19], [-0.95, -8.74, 48.19], [-3.97, -7.0, 48.19], [2.07, -7.0, 48.19], [-1.96, -10.48, 47.45], [-1.96, -7.0, 47.45], [1.06, -8.74, 47.45], [1.06, -5.25, 47.45], [-1.96, -10.48, 45.29], [-1.96, -6.99, 45.29], [1.06, -8.74, 45.29], [1.06, -5.25, 45.29], [-0.95, -5.25, 44.55], [-0.95, -8.74, 44.55], [-3.97, -6.99, 44.55], [2.07, -6.99, 44.55], [-0.95, -5.25, 42.39], [-0.95, -8.74, 42.39], [-3.97, -7.0, 42.39], [2.07, -7.0, 42.39], [-1.96, -10.48, 41.65], [-1.96, -7.0, 41.65], [1.06, -8.74, 41.65], [1.06, -5.25, 41.65], [-1.96, -10.48, 39.49], [-1.96, -6.99, 39.49], [1.06, -8.74, 39.49], [1.06, -5.25, 39.49], [-0.95, -5.25, 38.76], [-0.95, -8.74, 38.76], [-3.97, -6.99, 38.76], [2.07, -6.99, 38.76], [-0.95, -5.26, 36.63], [-0.93, -8.75, 36.58], [-4.01, -6.93, 36.58], [2.07, -7.02, 36.58], [-1.99, -10.41, 35.78], [-1.96, -7.0, 35.95], [1.09, -8.79, 35.82], [1.06, -5.25, 35.95], [-2.03, -10.36, 33.43], [-2.0, -7.03, 33.82], [1.17, -8.93, 33.67], [1.11, -5.24, 33.82], [-0.84, -5.45, 32.92], [-0.83, -8.59, 32.85], [-4.0, -6.94, 33.33], [1.88, -7.02, 32.85], [0.05, -6.99, 31.65], [-0.97, -12.25, 53.9], [-0.97, -1.74, 53.9], [2.1, -10.48, 53.9], [-1.76, -3.51, 53.23], [4.08, -10.48, 53.26], [0.96, -1.95, 53.23], [0.96, -12.05, 53.23], [-1.97, -3.51, 51.07], [4.08, -10.48, 51.05], [-4.97, -5.24, 51.07], [1.07, -12.23, 51.07], [-0.96, -12.24, 50.35], [-0.96, -1.75, 50.35], [2.08, -10.48, 50.35], [-3.97, -3.51, 50.33], [-0.95, -12.22, 48.19], [-0.95, -1.77, 48.19], [2.07, -10.48, 48.19], [-3.97, -3.51, 48.19], [-1.96, -3.51, 47.45], [4.08, -10.48, 47.45], [-4.97, -5.25, 47.45], [1.06, -12.22, 47.45], [-1.96, -3.51, 45.29], [4.08, -10.48, 45.29], [-4.97, -5.25, 45.29], [1.06, -12.22, 45.29], [-0.95, -12.22, 44.55], [-0.95, -1.77, 44.55], [2.07, -10.48, 44.55], [-3.97, -3.51, 44.55], [-0.95, -12.22, 42.39], [-0.95, -1.77, 42.39], [2.07, -10.48, 42.39], [-3.97, -3.51, 42.39], [-1.96, -3.51, 41.65], [4.08, -10.48, 41.65], [-4.97, -5.25, 41.65], [1.06, -12.22, 41.65], [-1.96, -3.51, 39.49], [4.08, -10.48, 39.49], [-4.97, -5.25, 39.49], [1.06, -12.22, 39.49], [-0.95, -12.22, 38.76], [-0.95, -1.77, 38.76], [2.07, -10.48, 38.76], [-3.97, -3.51, 38.76], [-0.98, -12.16, 36.57], [-0.95, -1.8, 36.57], [2.07, -10.49, 36.63], [-3.94, -3.53, 36.57], [-1.93, -3.56, 35.8], [4.08, -10.49, 35.94], [-5.01, -5.19, 35.77], [1.07, -12.22, 35.94], [-1.86, -3.68, 33.64], [4.13, -10.48, 33.8], [-5.05, -5.12, 33.4], [1.03, -12.27, 33.8], [-0.98, -12.18, 33.33], [-1.14, -1.79, 32.8], [2.18, -10.68, 32.91], [-3.85, -3.36, 32.8], [-2.98, -1.75, 31.54]], "largest_force_eV_per_A": 0.015}, "notes_on_the_results": {"warnings": ["RbHoS₂'s bare levels, and so the dipole, are those of its partly filled plane, and may be far from a real surface's. So may the line-up, where the crystals hardly bond.", "The slab of InN carries a field, by which its levels are put 0.59 eV lower at the interface than in its middle. The values are less sure for that.", "InN's bare levels, and so the dipole, are those of its partly filled plane, and may be far from a real surface's. So may the line-up, where the crystals hardly bond.", "r²SCAN all but closes InN's gap, so its edges are less sure.", "In r²SCAN's narrower gaps the two crystals' bands overlap, so charge that passes between them may make the offsets too small.", "The joined cell has rearranged, moving an atom of N in InN by 2.2 Å, and another search could end elsewhere.", "Alone, the slab of InN has rearranged, moving an atom of N by 2.2 Å. Its bare levels are that slab's, and the work is measured against it.", "The comparison with measurements ranked the pairs of endings by their works of separation less the learned potential's costs of cutting their faces, and wasn't repeated with this ranking.", "The comparison with measurements had no search of the whole zone, and took every spin–orbit shift from r²SCAN, so it doesn't test how the edges of InN are found here."], "why_null": "Values of bare_ionisation_energy_eV, bare_electron_affinity_eV, interface_dipole_eV and other_endings that aren't known to be sound are left out."}, "run_times": ["structure search with the learned potential PET-MAD and D3 (200 atoms): 451 s on 16 vCPUs (AMD EPYC).", "r²SCAN+rVV10 potentials and edges of a bulk crystal in our DFT code, 2 runs (4 atoms): 4 to 5 s each on 16 vCPUs (AMD EPYC).", "HSE06 band edges of a bulk crystal in our DFT code (4 atoms): 28 s on 16 vCPUs (Intel Xeon).", "HSE06 band edges of a bulk crystal in our DFT code (4 atoms): 6 s on 16 vCPUs (AMD EPYC).", "r²SCAN+rVV10 relaxation of a slab in our DFT code, 5 runs (72 to 200 atoms): 84 to 787 s each on 16 vCPUs (AMD EPYC).", "r²SCAN+rVV10 single point of a slab in our DFT code, 5 runs (72 to 200 atoms): 35 to 298 s each on 16 vCPUs (AMD EPYC, Intel Xeon).", "r²SCAN+rVV10 single points of two or three slabs that differ in their far faces, for the ranking, in our DFT code (64 to 80 atoms): 148 s on 16 vCPUs (Intel Xeon).", "HSE06 band edges of RbHoS₂, at listed points and over the zone, in our DFT code (4 atoms): 12 s on 16 vCPUs (Intel Xeon).", "HSE06 band edges of InN, at listed points and over the zone, in our DFT code (4 atoms): 10 s on 16 vCPUs (AMD EPYC).", "HSE06 band edges of InN over the zone, without and with spin–orbit coupling, each started from r²SCAN, in our DFT code (4 atoms): 100 s on 16 vCPUs (Intel Xeon)."]}